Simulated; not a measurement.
{"formula": "La6GeSb2S3", "space_group": "C2/m", "property": "Bader charges", "method": {"name": "r²SCAN+rVV10, with Bader's analysis of the density", "program": "our DFT code", "known_error": "In our tests on over 100 crystals, our DFT code's and VASP's mean charges of an element differed by 0.01 e in the median, and by about 0.3 e at most, in perchlorates, where our DFT code's match a calculation with all the electrons."}, "notes": ["A Bader charge is not an oxidation state: in a salt it's usually smaller, and in an alloy it also counts how the atoms share the space.", "Our own script averages the atoms' charges, and gives any maximum of the density on a bond between two like atoms of a non-metal or metalloid to those atoms.", "Electrons between the atoms, as in an electride, count as an atom's unless the density has a maximum there.", "The values leave out spin–orbit coupling."], "values": {"mean_charges_e": {"La": 1.6, "Ge": -1.87, "Sb": -1.63, "S": -1.48}, "mean_basin_volumes_Å3": {"La": 23.6, "Ge": 36.5, "Sb": 41.2, "S": 30.5}}, "structure": {"cell": {"a": 18.925, "b": 4.383, "c": 8.688, "beta": 102.15}, "sites": [["La", "4i", 0.1649, 0, 0.0699], ["La", "4i", 0.1611, 0, 0.5944], ["La", "4i", 0.5036, 0, 0.7557], ["Ge", "2a", 0, 0, 0], ["Sb", "4i", 0.3325, 0, 0.6651], ["S", "2c", 0, 0, 0.5], ["S", "4i", 0.3326, 0, 0.166]], "relaxed_in": "r²SCAN+rVV10", "starting_structure": "a guess, made by putting other elements into a known structure and scaling its cell"}, "ground_state": {"method": "r²SCAN+rVV10", "program": "our DFT code", "energy_above_hull_meV_per_atom": 52, "magnetic_order": "none"}, "run_times": {"this_property": ["Our DFT code, r²SCAN+rVV10 single point with Bader charges (12 atoms, 288 k-points): 25 s on 16 vCPUs (AMD EPYC)."]}}